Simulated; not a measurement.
{"material": "a (001) superlattice of perovskite SrTiO₃ and BaTiO₃, with 3 and 1 planes of cations in turn, stress-free", "wanted": "its energy against competing phases", "series": ["a (001) superlattice of perovskite SrTiO₃ and BaTiO₃, stress-free: the number of planes of each changes", "a (001) superlattice of perovskite SrTiO₃ and another oxide, with 3 and 1 planes of cations in turn, stress-free: that oxide changes", "a (hkl) superlattice of perovskite SrTiO₃ and BaTiO₃, with 3 and 1 planes of cations in turn, stress-free: the layers' plane changes"], "method": "Plane-wave PAW DFT in VASP 6.6.1 (a patched build, r10), at 0 K and without spin, in a neutral periodic cell, Sr₆Ba₂Ti₈O₂₄. It has a cutoff of 600 eV, mostly the GW potentials, a correction for Pulay stress, and 8 k-points, moved a quarter of a step off Γ. The learned potential PET-MAD searched for distortions from 34 shaken starts, and PBEsol relaxed its lowest 3 minima and went on from the lowest. Each functional relaxed the atoms and the lattice itself, and went on downhill wherever a vibration at Γ was unstable, alone or with a strain, whose stiffness was taken from the learned potential. So only distortions with this cell's period were tried. Each other phase has its own search and relaxations, in a cell and on a k-mesh of its own. HSE06's energies are for the r²SCAN+rVV10 structures, as PBEsol's on a fine k-mesh plus the hybrid's change from it on a coarse one.", "definitions": "A formula unit is that of the undoped host, SrTiO₃, with its share of any added or missing atoms. Energies have no zero-point or thermal part, and no surfaces. A cell's framework is the bonds of the cations on Ti's sites, up to 1.3 times each one's mean length. The cell counts as its phase while it keeps most of the ideal framework's bonds, gains few others, and keeps roughly its shape, so it may be tilted, distorted, or rebuilt around a dopant. Coordinations are Hoppe's effective ones. Other compounds of these elements, which weren't tried, may lie lower.", "known_errors": ["These energies have no check against measurements for such oxides.", "No superlattice has a check against measurements.", "In four cases, finer k-meshes moved these energies by up to 1.5 meV per formula unit (6% of that difference), and HSE06's by up to 4 meV (1% of that one).", "The learned potential slightly favours polar forms. Of the first 135 cells that were searched again from another seed, two ended lower, by 1 and 4 meV per formula unit. "], "a_formula_unit_could_split_into": {"perovskite SrTiO₃": 0.75, "perovskite BaTiO₃": 0.25}, "its energy over the compounds into which it could split, in meV per formula unit": {"r²SCAN+rVV10": 12.1, "PBEsol": 11.2, "LDA": 13.3, "HSE06": 14.6, "methods_agree_on_the_sign": "yes"}, "each_phase_in_r²SCAN+rVV10": {"perovskite": {"space_group": "Cm", "a_b_c_A": [3.922, 3.922, 3.928], "volume_per_formula_unit_A3": 60.43, "mean_bond_A_and_coordination": {"Sr": [2.757, 11.9], "Ba": [2.813, 11.9], "Ti": [1.951, 5.8]}, "framework's_bonds": {"ideal": 48, "lost": 0, "new": 0}, "largest_shift_from_an_ideal_site_A": 0.15, "HSE06_gap_eV": 3.48}, "perovskite SrTiO₃": {"space_group": "Cc", "a_b_c_A": [3.899, 3.899, 3.894], "volume_per_formula_unit_A3": 59.2, "mean_bond_A_and_coordination": {"Sr": [2.743, 11.7], "Ti": [1.949, 5.9]}, "framework's_bonds": {"ideal": 24, "lost": 0, "new": 0}, "largest_shift_from_an_ideal_site_A": 0.13, "HSE06_gap_eV": 3.49}, "perovskite BaTiO₃": {"space_group": "R3m", "a_b_c_A": [4.005, 4.005, 4.007], "volume_per_formula_unit_A3": 64.27, "mean_bond_A_and_coordination": {"Ba": [2.829, 11.9], "Ti": [1.952, 5.1]}, "framework's_bonds": {"ideal": 24, "lost": 0, "new": 0}, "largest_shift_from_an_ideal_site_A": 0.19, "HSE06_gap_eV": 3.87}}, "run_times": ["a search with the learned potential PET-MAD, 3 runs (20 to 40 atoms): 81 to 308 s each on 16 vCPUs (AMD EPYC).", "PBEsol relaxation in VASP, 4 runs (40 atoms): 449 to 594 s each on 32 vCPUs (AMD EPYC, Intel Xeon).", "PBEsol forces on displaced atoms in VASP, 7 runs (40 atoms): 1,173 to 2,258 s each on 32 vCPUs (AMD EPYC, Intel Xeon).", "r²SCAN+rVV10 relaxation in VASP, 2 runs (40 atoms): 1,435 to 2,393 s each on 32 vCPUs (AMD EPYC).", "PBEsol permittivity and Born charges by perturbation theory in VASP, 2 runs (40 atoms): 1,694 to 2,528 s each on 32 vCPUs (AMD EPYC, Intel Xeon).", "r²SCAN+rVV10 forces on displaced atoms in VASP, 4 runs (40 atoms): 896 to 1,468 s each on 32 vCPUs (AMD EPYC, Intel Xeon).", "r²SCAN+rVV10 relaxation under constant forces in VASP, 5 runs (40 atoms): 786 to 2,130 s each on 32 vCPUs (AMD EPYC).", "r²SCAN+rVV10 levels on a fine mesh in VASP (40 atoms): 414 s on 32 vCPUs (Intel Xeon).", "PBEsol relaxation under constant forces in VASP, 2 runs (40 atoms): 834 to 963 s each on 32 vCPUs (AMD EPYC, Intel Xeon).", "PBEsol levels on a fine mesh in VASP, 2 runs (40 atoms): 243 to 384 s each on 32 vCPUs (Intel Xeon).", "LDA relaxation in VASP, 2 runs (40 atoms): 185 to 1,206 s each on 32 vCPUs (AMD EPYC).", "LDA forces on displaced atoms in VASP, 4 runs (40 atoms): 259 to 1,404 s each on 32 vCPUs (AMD EPYC, Intel Xeon).", "LDA permittivity and Born charges by perturbation theory in VASP (40 atoms): 1,477 s on 32 vCPUs (AMD EPYC).", "LDA relaxation under constant forces in VASP, 2 runs (40 atoms): 1,104 to 1,181 s each on 32 vCPUs (AMD EPYC).", "LDA levels on a fine mesh in VASP (40 atoms): 444 s on 32 vCPUs (AMD EPYC).", "HSE06 single point in VASP, 3 runs (20 to 40 atoms): 371 to 1,934 s each on 32 vCPUs (AMD EPYC).", "dielectric-dependent hybrid single point in VASP (40 atoms): 1,201 s on 32 vCPUs (AMD EPYC).", "PBEsol relaxation in VASP, 6 runs (20 atoms): 125 to 316 s each on 16 vCPUs (AMD EPYC, Intel Xeon).", "PBEsol forces on displaced atoms in VASP, 4 runs (20 atoms): 767 to 1,289 s each on 16 vCPUs (AMD EPYC).", "r²SCAN+rVV10 relaxation in VASP, 3 runs (20 atoms): 293 to 1,237 s each on 16 vCPUs (AMD EPYC).", "PBEsol permittivity and Born charges by perturbation theory in VASP, 2 runs (20 atoms): 1,120 to 1,308 s each on 16 vCPUs (AMD EPYC, Intel Xeon).", "r²SCAN+rVV10 forces on displaced atoms in VASP, 5 runs (20 atoms): 593 to 859 s each on 16 vCPUs (AMD EPYC).", "LDA relaxation in VASP, 2 runs (20 atoms): 174 to 856 s each on 16 vCPUs (AMD EPYC, Intel Xeon).", "LDA forces on displaced atoms in VASP, 3 runs (20 atoms): 135 to 547 s each on 16 vCPUs (AMD EPYC).", "PBEsol levels on a fine mesh in VASP, 2 runs (20 atoms): 176 to 291 s each on 16 vCPUs (AMD EPYC)."]}